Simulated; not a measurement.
{"subject": "Diffusion of W in place of Al, with one Al vacancy, along the Σ5 (210)[001] symmetric tilt boundary of Al3Sc (L12)", "series": ["Vacancies, alone or with a guest, diffusing along the Σ5 (210)[001] symmetric tilt boundary of Al3Sc (L12), in which the moving element changes", "Diffusion of W in place of Al, with one Al vacancy, along grain boundaries of Al3Sc (L12), in which the boundary changes"], "method": "Plane-wave PAW r²SCAN, at a cutoff of 330 eV, with no spin–orbit coupling, zero-point energy, tunnelling or entropy. The periodic cell has 168 sites and one defect, 9.1 Å from its images. Its size is fixed, as are the atoms at its second boundary, 13.2 Å away. The perfect crystal's cell has 108 sites, and meshes that are about as dense. A learned potential proposed the defect's forms and the hops between them, some of several atoms at once, within about 4.5 Å of the boundary. An optimiser of ours then relaxed on r²SCAN's forces the forms that might be lowest, and the forms and saddles of the lowest routes, aiming at 0.03 eV/Å, on 3 k-points and with a Gaussian smearing of 0.25 eV. Those runs had no spin. It passed by those of the host's hops that the potential, corrected by the case's DFT results, put about 0.3 eV or more under their route's top. Hops in which atoms pass from site to site in a ring round the cell, or that take an antisite about half its width from the rest of the defect, were left out. Each relaxed hop was traced from end to end, in steps that move no atom by more than about 1 Å, so a short one may have no points but its ends and its top. No frequencies were calculated. Each energy is a single point on 18 k-points, with a search for lower electronic states, extrapolated from a smearing of 0.15 eV. There the program solves a few k-points and interpolates to the rest, and the search's trials take a coarser mesh. The other methods are such single points on r²SCAN's deciding structures, on 18 k-points, scaled to their own volume of Al3Sc: PBEsol (330 eV, lengths × 0.9961) and RPBE (330 eV, lengths × 1.0128). Lengths, charges and moments are r²SCAN's. A route is a chain of hops that carries W on without end, at least partly along the named direction, and its migration barrier is its highest point over that defect's lowest form. A guest and its vacancy or extra atom travel together, within about half the cell's width, so routes on which they part are left out. Of the host's atoms only Al was sent from site to site, so forms and routes with antisites weren't sought, though any that turned up count. They could raise or lower the barrier. Each migration barrier counts from the lowest state in its own cell, so where the boundary binds the mover it can have a higher one than the crystal and still carry more.", "known_errors": "In random cases without a gap, a second search, twice as hard and on another potential, changed the easiest direction's value by 0.03 eV on average (2% of the mean value), and by over 0.1 eV in 4 of 32, and the other direction's by 0.02 eV on average (1% of the mean value), and by over 0.1 eV in 3 of 32. In tests, mostly of metals' grain boundaries, a new search in a cell of about twice the area changed the easiest direction's value by 0.15 eV on average (8% of the mean value), and by over 0.1 eV in 7 of 12, and the other direction's by 0.13 eV on average (6% of the mean value), and by over 0.1 eV in 3 of 11. One ordered boundary or interface at 0 K isn't a real one, which is more disordered and has many routes. ", "lab_check": "Too few measurements could be compared to pass or fail our migration barriers in conducting compounds. The mean error of r²SCAN was 1.56 eV for 3 loosely measured activation energies of guests in films of TiN (205% of their size, with all of ours too high). Such measurements disagree widely, and a film may have open gaps between its grains.", "clean_boundary": {"method": "r²SCAN", "crystal": "L12", "sigma": 5, "disorientation_deg": 36.87, "energy_J_m2": 0.9, "excess_volume_A": 0.41, "work_of_separation_J_m2": 2.28, "roomiest_hole_radius_A": 2.34, "roomiest_hole_radius_in_the_bulk_A": 2.04, "repeat_in_coincidence_cells": 1, "found_by": "A search of 1,721 trials on interatomic potentials, ranked by the learned PET-MAD, varied the grains' slide, the boundary's number of atoms and its repeat, at the crystal's composition. r²SCAN relaxed the lowest candidates, and this is the lowest of those that ended soundly, or the simplest that ties with it. Another form lies within 3% of its energy."}, "in_the_perfect_crystal": [{"defect": "W in place of Al, with one Al vacancy", "searched": {"PET-MAD": {"starts": 30, "forms": 9, "paths": 16}, "r²SCAN": {"forms": 2, "paths": 1}}, "forms": [{"form": "A", "W": {"neighbours_A": {"Al": [2.78, 2.78, 2.79, 2.79, 2.79, 2.79, 2.81, 2.81], "Sc": [2.89, 2.89, 2.94, 2.94]}, "next_atom_beyond_those_A": 4.08, "Voronoi_volume_A3": 16.1, "from_the_nearest_Al_site_A": 0.03, "Bader_charge_e": -2.01}, "emptiest_Al_site_before_it_was_emptied": {"neighbours_A": {"Sc": [2.89, 2.89, 2.89, 2.89], "Al": [2.89, 2.89, 2.89, 2.89, 2.89, 2.89, 2.89, 2.89]}, "next_atom_beyond_those_A": 4.09, "Voronoi_volume_A3": 17.1}, "nearest_atom_to_that_site_now_A": 2.86, "W_to_that_A": 4.06, "over_the_lowest_form_eV": {"r²SCAN": 0.0}}, {"form": "B", "W": {"neighbours_A": {"Al": [2.76, 2.76, 2.78, 2.8, 2.8, 2.8, 2.8], "Sc": [2.9, 2.9, 2.91, 2.91]}, "next_atom_beyond_those_A": 4.07, "Voronoi_volume_A3": 17.2, "from_the_nearest_Al_site_A": 0.02, "Bader_charge_e": -1.93}, "emptiest_Al_site_before_it_was_emptied": {"neighbours_A": {"Sc": [2.89, 2.89, 2.89, 2.89], "Al": [2.89, 2.89, 2.89, 2.89, 2.89, 2.89, 2.89, 2.89]}, "next_atom_beyond_those_A": 4.09, "Voronoi_volume_A3": 17.1}, "nearest_atom_to_that_site_now_A": 2.78, "W_to_that_A": 2.9, "over_the_lowest_form_eV": {"r²SCAN": 0.73}}], "main_hops": [{"hop": 1, "between_forms": ["B", "B"], "atoms_that_move_A": [["W", 2.91]], "W_at_the_top": {"neighbours_A": {"Al": [2.53, 2.53, 2.81, 2.81], "Sc": [2.79, 2.79]}, "next_atom_beyond_those_A": 3.34, "Voronoi_volume_A3": 20.9, "Bader_charge_e": -2.0}, "top_over_its_two_ends_eV": {"r²SCAN": [1.6, 1.6]}, "top_over_the_lowest_form_eV": {"r²SCAN": 2.34}}], "lowest_route_in_any_direction": {"hops_in_a_repeat": 6, "repeat_A": 4.09, "highest_hop": 1, "migration_barrier_eV": {"r²SCAN": 2.34, "PBEsol": 2.22, "RPBE": 2.18}}}], "at_the_boundary": [{"defect": "W in place of Al, with one Al vacancy", "searched": {"PET-MAD": {"starts": 131, "forms": 143, "paths": 710}, "r²SCAN": {"forms": 24, "paths": 8, "further_tops_looked_at": 11}}, "forms": [{"form": "A", "W": {"height_A": 1.96, "neighbours_A": {"Al": [2.66, 2.67, 2.68, 2.75, 2.75, 2.75, 2.83, 2.84], "Sc": [2.94, 2.94, 3.16, 3.22]}, "next_atom_beyond_those_A": 4.06, "Voronoi_volume_A3": 16.1, "from_the_nearest_Al_site_A": 0.04}, "emptiest_Al_site_before_it_was_emptied": {"height_A": 1.26, "neighbours_A": {"Al": [2.56, 2.69, 2.75, 2.77, 2.77, 3.07], "Sc": [2.85, 2.85, 2.96, 2.96]}, "next_atom_beyond_those_A": 3.89, "Voronoi_volume_A3": 17.1}, "nearest_atom_to_that_site_now_A": 2.45, "W_to_that_A": 4.74, "over_the_lowest_form_eV": {"r²SCAN": 0.0}}, {"form": "B", "W": {"height_A": 1.96, "neighbours_A": {"Al": [2.66, 2.7, 2.72, 2.74, 2.78, 2.78, 2.81, 2.85], "Sc": [2.92, 2.95, 3.09, 3.15]}, "next_atom_beyond_those_A": 4.04, "Voronoi_volume_A3": 16.1, "from_the_nearest_Al_site_A": 0.05}, "emptiest_Al_site_before_it_was_emptied": {"height_A": 0.22, "neighbours_A": {"Al": [2.56, 2.6, 2.69, 2.76, 2.76, 2.86], "Sc": [3.07, 3.07, 3.31, 3.31]}, "next_atom_beyond_those_A": 3.94, "Voronoi_volume_A3": 18.8}, "nearest_atom_to_that_site_now_A": 2.18, "W_to_that_A": 4.83, "over_the_lowest_form_eV": {"r²SCAN": 0.03}}, {"form": "C", "W": {"height_A": 2.01, "neighbours_A": {"Al": [2.65, 2.66, 2.68, 2.69, 2.74, 2.77, 2.82, 2.83], "Sc": [2.92, 2.96, 3.15, 3.22]}, "next_atom_beyond_those_A": 4.03, "Voronoi_volume_A3": 15.9, "from_the_nearest_Al_site_A": 0.08}, "emptiest_Al_site_before_it_was_emptied": {"height_A": 2.25, "neighbours_A": {"Al": [2.6, 2.72, 2.72, 2.74, 2.75, 3.07], "Sc": [2.88, 2.88, 2.92, 2.92]}, "next_atom_beyond_those_A": 3.82, "Voronoi_volume_A3": 17.2}, "nearest_atom_to_that_site_now_A": 2.38, "W_to_that_A": 4.94, "over_the_lowest_form_eV": {"r²SCAN": 0.06}}, {"form": "D", "W": {"height_A": 0.15, "neighbours_A": {"Al": [2.51, 2.54, 2.62, 2.69, 2.72, 2.72], "Sc": [2.97, 3.0]}, "next_atom_beyond_those_A": 3.35, "Voronoi_volume_A3": 17.6, "from_the_nearest_Al_site_A": 0.2}, "emptiest_Al_site_before_it_was_emptied": {"height_A": 1.26, "neighbours_A": {"Al": [2.56, 2.69, 2.75, 2.77, 2.77, 3.07], "Sc": [2.85, 2.85, 2.96, 2.96]}, "next_atom_beyond_those_A": 3.89, "Voronoi_volume_A3": 17.1}, "nearest_atom_to_that_site_now_A": 2.31, "W_to_that_A": 4.68, "over_the_lowest_form_eV": {"r²SCAN": 0.12}}, {"form": "E", "W": {"height_A": 0.11, "neighbours_A": {"Al": [2.56, 2.68, 2.71, 2.71, 2.73], "Sc": [2.92, 2.92]}, "next_atom_beyond_those_A": 3.48, "Voronoi_volume_A3": 20.6, "from_the_nearest_Al_site_A": 0.33}, "emptiest_Al_site_before_it_was_emptied": {"height_A": 1.26, "neighbours_A": {"Al": [2.56, 2.69, 2.75, 2.77, 2.77, 3.07], "Sc": [2.85, 2.85, 2.96, 2.96]}, "next_atom_beyond_those_A": 3.89, "Voronoi_volume_A3": 17.1}, "nearest_atom_to_that_site_now_A": 2.24, "W_to_that_A": 2.24, "over_the_lowest_form_eV": {"r²SCAN": 1.27}}, {"form": "F", "W": {"height_A": 1.21, "neighbours_A": {"Al": [2.62, 2.72, 2.75, 2.75, 2.79, 2.79], "Sc": [2.83, 2.83, 2.86, 2.87]}, "next_atom_beyond_those_A": 3.82, "Voronoi_volume_A3": 16.6, "from_the_nearest_Al_site_A": 0.1}, "emptiest_Al_site_before_it_was_emptied": {"height_A": 1.26, "neighbours_A": {"Al": [2.56, 2.69, 2.75, 2.77, 2.77, 3.07], "Sc": [2.85, 2.85, 2.96, 2.96]}, "next_atom_beyond_those_A": 3.89, "Voronoi_volume_A3": 17.1}, "nearest_atom_to_that_site_now_A": 2.52, "W_to_that_A": 5.12, "over_the_lowest_form_eV": {"r²SCAN": 1.28}}, {"form": "G", "W": {"height_A": 0.29, "neighbours_A": {"Al": [2.51, 2.71, 2.72, 2.81, 2.81, 2.85, 2.85], "Sc": [2.78, 2.8, 2.88]}, "next_atom_beyond_those_A": 3.88, "Voronoi_volume_A3": 16.6, "from_the_nearest_Al_site_A": 2.1}, "emptiest_Al_site_before_it_was_emptied": {"height_A": 0.22, "neighbours_A": {"Al": [2.56, 2.6, 2.69, 2.76, 2.76, 2.86], "Sc": [3.07, 3.07, 3.31, 3.31]}, "next_atom_beyond_those_A": 3.94, "Voronoi_volume_A3": 18.8}, "nearest_atom_to_that_site_now_A": 1.92, "W_to_that_A": 2.1, "over_the_lowest_form_eV": {"r²SCAN": 1.33}}], "main_hops": [{"hop": 1, "between_forms": ["G", "D"], "atoms_that_move_A": [["W", 2.05], ["Al", 1.95]], "W_at_the_top": {"height_A": 0.22, "neighbours_A": {"Al": [2.53, 2.59, 2.66, 2.7, 2.75], "Sc": [2.8, 2.82, 2.94]}, "next_atom_beyond_those_A": 3.24, "Voronoi_volume_A3": 17.1}, "top_over_its_two_ends_eV": {"r²SCAN": [0.25, 1.45]}, "top_over_the_lowest_form_eV": {"r²SCAN": 1.57}}, {"hop": 2, "between_forms": ["one that isn't listed", "F"], "atoms_that_move_A": [["Al", 2.2]], "Al_at_the_top": {"height_A": 0.65, "neighbours_A": {"Al": [2.58, 2.58, 2.7, 2.98, 3.13], "Sc": [2.89, 2.89]}, "next_atom_beyond_those_A": 3.32, "Voronoi_volume_A3": 20.5}, "top_over_the_lowest_form_eV": {"r²SCAN": 2.08}}, {"hop": 3, "between_forms": ["E", "F"], "atoms_that_move_A": [["Al", 2.2], ["W", 2.15]], "W_at_the_top": {"height_A": 0.29, "neighbours_A": {"Al": [2.7, 2.85], "Sc": [2.74, 2.74]}, "next_atom_beyond_those_A": 3.18, "Voronoi_volume_A3": 21.4}, "top_over_its_two_ends_eV": {"r²SCAN": [0.87, 0.86]}, "top_over_the_lowest_form_eV": {"r²SCAN": 2.14}}], "lowest_route_along_[001]": {"hops_in_a_repeat": 10, "repeat_A": {"[001]": 4.09, "[1-20]": 0.0}, "highest_hop": 1, "migration_barrier_eV": {"r²SCAN": 1.57, "PBEsol": 1.41, "RPBE": 1.37}}, "lowest_route_along_[1-20]": {"hops_in_a_repeat": 22, "repeat_A": {"[001]": 0.0, "[1-20]": 9.14}, "highest_hop": 3, "migration_barrier_eV": {"r²SCAN": 2.14, "PBEsol": 1.96, "RPBE": 1.96}}}], "result": {"in the perfect crystal": {"migration_barrier_eV": {"r²SCAN": 2.34, "PBEsol": 2.22, "RPBE": 2.18}}, "along [001]": {"migration_barrier_eV": {"r²SCAN": 1.57, "PBEsol": 1.41, "RPBE": 1.37}}, "along [1-20]": {"migration_barrier_eV": {"r²SCAN": 2.14, "PBEsol": 1.96, "RPBE": 1.96}}, "segregation_energy_eV_negative_if_bound": {"r²SCAN": -1.33, "PBEsol": -1.32, "RPBE": -1.14}, "easiest_top_over_the_lowest_state_in_the_perfect_crystal_eV": {"r²SCAN": 0.25, "PBEsol": 0.08, "RPBE": 0.23}, "easiest_direction_less_the_perfect_crystal_eV": {"r²SCAN": -0.76, "PBEsol": -0.82, "RPBE": -0.8}, "agreement": "The methods agree on the sign. In r²SCAN, PBEsol and RPBE the migration barrier is lower along the boundary. They span 0.06 eV, or 7% of the largest.", "with_the_segregation_energy_counted": {"about": "That difference plus the segregation energy is the change in the activation energy of the flux that this defect carries, while it's dilute and in equilibrium with the perfect crystal. A strongly bound one soon fills its sites, and then gains less. Another defect may carry more.", "easiest_direction_less_the_perfect_crystal_eV": {"r²SCAN": -2.09, "PBEsol": -2.14, "RPBE": -1.95}, "agreement": "The methods agree on the sign. In r²SCAN, PBEsol and RPBE that flux has a lower activation energy along the boundary. They span 0.19 eV, or 9% of the largest."}, "log10_rates": {"about": "The common logarithm of (kT/h) exp(−E/kT), per second, with that migration barrier as E. The prefactor is assumed, and entropies and correlation are left out, so it may be off by a few powers of ten. It's for a defect that is already there.", "at_100_C": {"easiest direction": {"r²SCAN": -8.3, "PBEsol": -6.2, "RPBE": -5.6, "spread": 2.7}, "perfect crystal": {"r²SCAN": -18.7, "PBEsol": -17.1, "RPBE": -16.6, "spread": 2.1}}, "at_400_C": {"easiest direction": {"r²SCAN": 1.4, "PBEsol": 2.6, "RPBE": 2.9, "spread": 1.5}, "perfect crystal": {"r²SCAN": -4.4, "PBEsol": -3.5, "RPBE": -3.2, "spread": 1.2}}}}, "structures": {"of": "W in place of Al, with one Al vacancy, at the boundary, relaxed in r²SCAN", "cell_A": [[12.2598, 0.0, 0.0], [0.0, 9.1379, 0.0], [0.0, 0.0, 26.415]], "boundary_at_z_A": 13.21, "symbols": "Sc Sc Sc Sc Sc Sc Al Al Al Al Al Al Al Al Al Al Al Al Al Al Al Al Al Al Sc Sc Sc Sc Sc Sc Sc Sc Sc Sc Sc Sc Sc Sc Sc Sc Sc Sc Sc Sc Sc Sc Sc Sc Sc Sc Sc Sc Sc Sc Sc Sc Sc Sc Sc Sc Al Al Al Al Al Al Al Al Al Al Al Al Al Al Al Al Al Al Al Al Al Al Al Al Al Al Al Al Al Al Al Al Al Al Al Al Al Al Al Al Al Al Al Al Al Al Al Al Al Al Al Al Al Al Al Al Al Al Al Al Al Al Al Al Al Al Al Al Al Al Al Al Al Al Al Al Al Al Al Al Al Al Al Al Al Al Al Al Al Al Al Al Al Al Al Al Al Al Al Al Al Al Al Al Al Al W", "lowest_form_A": [[0.0, 8.48, 0.87], [0.0, 3.91, 25.54], [4.09, 8.48, 0.87], [4.09, 3.91, 25.54], [8.17, 8.48, 0.87], [8.17, 3.91, 25.54], [2.04, 1.54, 0.22], [2.04, 4.02, 1.26], [0.0, 2.27, 1.93], [0.0, 6.84, 24.49], [2.04, 8.59, 25.15], [2.04, 6.11, 26.2], [6.13, 1.54, 0.22], [6.13, 4.02, 1.26], [4.09, 2.27, 1.93], [4.09, 6.84, 24.49], [6.13, 8.59, 25.15], [6.13, 6.11, 26.2], [10.22, 1.54, 0.22], [10.22, 4.02, 1.26], [8.17, 2.27, 1.93], [8.17, 6.84, 24.49], [10.22, 8.59, 25.15], [10.22, 6.11, 26.2], [0.0, 5.03, 2.98], [0.0, 1.39, 4.76], [0.0, 6.87, 6.62], [0.01, 3.21, 8.44], [0.01, 8.67, 10.27], [0.0, 5.28, 12.35], [-0.01, 0.74, 14.05], [0.02, 4.12, 16.07], [0.0, 7.77, 17.92], [0.0, 2.3, 19.79], [-0.0, 5.96, 21.65], [-0.0, 0.46, 23.43], [4.09, 5.03, 2.99], [4.09, 1.39, 4.77], [4.08, 6.87, 6.63], [4.09, 3.2, 8.49], [4.07, 8.69, 10.3], [4.08, 5.25, 12.35], [4.08, 0.67, 14.07], [4.05, 4.13, 16.08], [4.08, 7.77, 17.92], [4.08, 2.3, 19.79], [4.08, 5.96, 21.65], [4.08, 0.46, 23.43], [8.17, 5.03, 2.99], [8.17, 1.39, 4.77], [8.18, 6.87, 6.63], [8.16, 3.2, 8.49], [8.18, 8.69, 10.31], [8.17, 5.24, 12.34], [8.16, 0.72, 14.07], [8.16, 4.14, 16.14], [8.17, 7.77, 17.93], [8.17, 2.3, 19.79], [8.17, 5.96, 21.65], [8.17, 0.46, 23.43], [2.04, 6.92, 2.26], [2.05, 0.46, 2.87], [0.0, 7.8, 3.84], [2.04, 3.2, 3.89], [2.04, 5.94, 4.83], [2.04, 8.69, 5.66], [0.0, 4.12, 5.71], [2.05, 2.29, 6.63], [0.0, 0.47, 7.51], [2.05, 5.04, 7.59], [2.05, 7.83, 8.42], [1.99, 1.43, 9.43], [0.0, 5.92, 9.38], [1.98, 4.05, 10.45], [2.05, 6.75, 10.95], [1.99, 0.68, 12.0], [1.9, 3.11, 13.06], [2.05, 7.56, 13.39], [0.01, 6.89, 15.08], [2.05, 2.18, 15.46], [2.04, 8.69, 16.05], [-0.01, 1.37, 17.02], [2.04, 5.96, 16.97], [2.04, 3.25, 17.96], [2.04, 0.47, 18.83], [0.0, 5.04, 18.86], [2.04, 6.85, 19.77], [0.0, 8.69, 20.69], [2.04, 4.13, 20.74], [2.04, 1.37, 21.58], [2.04, 7.77, 22.52], [-0.0, 3.23, 22.57], [2.04, 5.03, 23.54], [2.04, 2.36, 24.15], [6.13, 6.92, 2.26], [6.13, 0.46, 2.88], [4.09, 7.8, 3.84], [6.13, 3.21, 3.9], [6.13, 5.94, 4.84], [6.13, 8.7, 5.68], [4.09, 4.12, 5.73], [6.13, 2.3, 6.63], [4.08, 0.47, 7.55], [6.13, 5.03, 7.58], [6.13, 7.79, 8.44], [6.13, 1.38, 9.36], [4.09, 5.92, 9.41], [6.12, 4.11, 10.38], [6.12, 6.78, 10.96], [4.06, 2.33, 11.36], [6.12, 0.63, 11.96], [6.13, 3.08, 13.02], [6.14, 7.66, 13.39], [6.11, 5.2, 14.45], [4.05, 6.88, 15.09], [6.12, 2.22, 15.47], [6.12, 8.68, 16.04], [4.08, 1.37, 17.02], [6.12, 5.95, 17.07], [6.12, 3.23, 17.99], [6.12, 0.46, 18.84], [4.07, 5.04, 18.87], [6.12, 6.86, 19.79], [4.08, 8.69, 20.69], [6.12, 4.12, 20.74], [6.13, 1.36, 21.59], [6.13, 7.77, 22.52], [4.08, 3.23, 22.58], [6.13, 5.03, 23.54], [6.13, 2.36, 24.15], [10.22, 6.92, 2.26], [10.22, 0.46, 2.87], [8.17, 7.8, 3.84], [10.22, 3.2, 3.89], [10.22, 5.94, 4.83], [10.22, 8.69, 5.66], [8.17, 4.12, 5.73], [10.21, 2.29, 6.64], [8.18, 0.47, 7.55], [10.21, 5.04, 7.59], [10.22, 7.83, 8.42], [10.28, 1.43, 9.41], [8.16, 5.92, 9.4], [10.29, 4.05, 10.42], [10.21, 6.75, 10.94], [8.18, 2.34, 11.33], [10.27, 0.69, 11.95], [10.39, 3.08, 12.99], [10.18, 7.68, 13.38], [10.22, 5.21, 14.44], [8.18, 6.91, 15.12], [10.21, 2.22, 15.46], [10.22, 8.69, 16.04], [8.17, 1.37, 17.02], [10.22, 5.95, 17.06], [10.22, 3.23, 17.99], [10.22, 0.46, 18.84], [8.17, 5.04, 18.88], [10.22, 6.86, 19.78], [8.17, 8.69, 20.69], [10.22, 4.12, 20.74], [10.22, 1.36, 21.59], [10.21, 7.77, 22.52], [8.17, 3.23, 22.58], [10.21, 5.03, 23.54], [10.22, 2.36, 24.15], [-0.0, 2.31, 11.24]], "top_of_the_easiest_route_A": [[0.0, 8.48, 0.87], [0.0, 3.91, 25.54], [4.09, 8.48, 0.87], [4.09, 3.91, 25.54], [8.17, 8.48, 0.87], [8.17, 3.91, 25.54], [2.04, 1.54, 0.22], [2.04, 4.02, 1.26], [0.0, 2.27, 1.93], [0.0, 6.84, 24.49], [2.04, 8.59, 25.15], [2.04, 6.11, 26.2], [6.13, 1.54, 0.22], [6.13, 4.02, 1.26], [4.09, 2.27, 1.93], [4.09, 6.84, 24.49], [6.13, 8.59, 25.15], [6.13, 6.11, 26.2], [10.22, 1.54, 0.22], [10.22, 4.02, 1.26], [8.17, 2.27, 1.93], [8.17, 6.84, 24.49], [10.22, 8.59, 25.15], [10.22, 6.11, 26.2], [-0.01, 5.01, 2.98], [-0.02, 1.36, 4.78], [-0.02, 6.83, 6.62], [-0.03, 3.15, 8.47], [-0.04, 8.64, 10.29], [-0.04, 5.17, 12.3], [-0.04, 0.78, 14.07], [0.1, 4.2, 16.01], [0.04, 7.82, 17.89], [0.02, 2.34, 19.8], [0.01, 5.98, 21.64], [0.0, 0.48, 23.44], [4.08, 5.01, 2.99], [4.07, 1.36, 4.76], [4.07, 6.84, 6.61], [4.06, 3.16, 8.48], [4.08, 8.64, 10.33], [4.0, 4.92, 12.11], [4.13, 0.93, 14.05], [4.1, 4.15, 16.05], [4.11, 7.83, 18.02], [4.1, 2.33, 19.79], [4.1, 5.99, 21.65], [4.09, 0.48, 23.44], [8.16, 5.01, 3.0], [8.15, 1.36, 4.77], [8.14, 6.84, 6.64], [8.14, 3.16, 8.49], [8.07, 8.62, 10.42], [8.18, 5.16, 12.29], [8.24, 0.83, 14.11], [8.14, 4.22, 16.08], [8.21, 7.81, 17.93], [8.19, 2.35, 19.8], [8.19, 5.99, 21.64], [8.18, 0.48, 23.44], [2.04, 6.91, 2.26], [2.04, 0.45, 2.87], [-0.01, 7.78, 3.84], [2.03, 3.18, 3.89], [2.03, 5.91, 4.82], [2.03, 8.66, 5.67], [-0.02, 4.09, 5.72], [2.03, 2.25, 6.63], [-0.02, 0.42, 7.54], [2.02, 4.98, 7.55], [2.02, 7.74, 8.44], [2.02, 1.32, 9.39], [-0.01, 5.89, 9.39], [1.98, 4.05, 10.31], [0.01, 2.26, 11.3], [2.08, 0.46, 12.06], [1.96, 3.08, 13.11], [2.03, 6.73, 11.02], [2.15, 5.56, 14.25], [0.01, 6.97, 15.04], [2.05, 2.18, 15.51], [2.12, 8.65, 15.84], [-0.0, 1.42, 17.03], [2.1, 6.0, 17.02], [2.07, 3.29, 17.98], [2.05, 0.52, 18.82], [0.03, 5.08, 18.84], [2.05, 6.9, 19.78], [0.02, 8.72, 20.68], [2.06, 4.16, 20.74], [2.05, 1.39, 21.58], [2.05, 7.8, 22.52], [0.01, 3.25, 22.57], [2.05, 5.05, 23.54], [2.05, 2.37, 24.15], [6.13, 6.91, 2.26], [6.12, 0.45, 2.87], [4.08, 7.78, 3.84], [6.12, 3.18, 3.89], [6.12, 5.91, 4.83], [6.11, 8.66, 5.68], [4.07, 4.08, 5.72], [6.11, 2.24, 6.65], [4.07, 0.43, 7.55], [6.1, 4.99, 7.56], [6.1, 7.75, 8.49], [6.11, 1.34, 9.42], [4.04, 5.88, 9.32], [6.12, 4.08, 10.32], [5.98, 6.68, 11.1], [4.07, 2.23, 11.27], [6.17, -1.05, 13.24], [6.13, 3.03, 13.05], [6.01, 5.45, 14.2], [4.2, 7.06, 15.37], [6.18, 2.26, 15.5], [6.2, 8.8, 16.1], [4.12, 1.39, 17.03], [6.14, 6.02, 17.01], [6.14, 3.3, 17.98], [6.17, 0.52, 18.86], [4.1, 5.07, 18.86], [6.16, 6.89, 19.79], [4.1, 8.72, 20.72], [6.14, 4.16, 20.74], [6.14, 1.4, 21.59], [6.14, 7.79, 22.52], [4.1, 3.25, 22.57], [6.13, 5.05, 23.54], [6.14, 2.37, 24.16], [10.21, 6.91, 2.26], [10.21, 0.45, 2.87], [8.16, 7.78, 3.85], [10.2, 3.18, 3.89], [10.2, 5.91, 4.84], [10.19, 8.66, 5.68], [8.15, 4.09, 5.73], [10.19, 2.26, 6.63], [8.13, 0.42, 7.57], [10.19, 5.0, 7.59], [10.18, 7.76, 8.44], [10.17, 1.33, 9.35], [8.12, 5.9, 9.41], [10.19, 4.04, 10.36], [10.18, 6.72, 10.94], [8.11, 2.27, 11.32], [10.19, 0.64, 11.95], [10.23, 3.08, 13.01], [10.24, 7.69, 13.37], [10.2, 5.23, 14.41], [8.12, 7.0, 15.03], [10.24, 2.31, 15.48], [10.23, 8.76, 16.05], [8.21, 1.43, 17.04], [10.25, 6.0, 17.02], [10.25, 3.3, 17.98], [10.24, 0.51, 18.84], [8.2, 5.08, 18.86], [10.25, 6.9, 19.77], [8.2, 8.72, 20.69], [10.24, 4.16, 20.73], [10.23, 1.39, 21.58], [10.23, 7.8, 22.52], [8.18, 3.25, 22.57], [10.22, 5.05, 23.54], [10.22, 2.37, 24.15], [3.49, 7.54, 12.99]]}, "run_times": ["search for forms and paths on the learned potential PET-MAD (167 atoms): 7,361 s on 16 vCPUs (AMD EPYC).", "r²SCAN relaxations of forms, paths and saddles in the DFT code, 11 runs (167 atoms): 19 to 95 s each on one H100.", "force constants on the learned potential PET-MAD, from which DFT's optimiser starts, 8 runs (167 atoms): 79 to 390 s each on 8 vCPUs (AMD EPYC, Intel Xeon).", "search for forms and paths on the learned potential PET-MAD, 9 runs (107 to 167 atoms): 3 to 318 s each on 8 vCPUs (AMD EPYC, Intel Xeon).", "r²SCAN single point, with a search for lower electronic states, in the DFT code, 10 runs (167 atoms): 26 to 49 s each on one H100.", "PBEsol stresses of the perfect crystal, for its lattice, in the DFT code (4 atoms): 5 s on 16 vCPUs (AMD EPYC).", "PBEsol single point, with a search for lower electronic states, in the DFT code, 5 runs (167 to 168 atoms): 21 to 26 s each on one H100.", "RPBE stresses of the perfect crystal, for its lattice, in the DFT code (4 atoms): 5 s on 16 vCPUs (AMD EPYC).", "RPBE single point, with a search for lower electronic states, in the DFT code, 5 runs (167 to 168 atoms): 19 to 27 s each on one H100.", "r²SCAN single point, with a search for lower electronic states, in the DFT code (168 atoms): 498 s on 16 vCPUs (AMD EPYC).", "r²SCAN relaxations of forms, paths and saddles in the DFT code, 3 runs (107 atoms): 182 to 324 s each on 8 vCPUs (AMD EPYC 9755).", "r²SCAN single point, with a search for lower electronic states, in the DFT code, 4 runs (107 to 108 atoms): 149 to 316 s each on 8 vCPUs (AMD EPYC, AMD EPYC 9755).", "PBEsol single point, with a search for lower electronic states, in the DFT code, 3 runs (107 to 108 atoms): 80 to 181 s each on 8 vCPUs (AMD EPYC, Intel Xeon 6975P-C).", "RPBE single point, with a search for lower electronic states, in the DFT code, 3 runs (107 to 108 atoms): 135 to 156 s each on 8 vCPUs (AMD EPYC, AMD EPYC 9755)."]}